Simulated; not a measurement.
{"property": "energy of slip along a plane", "host": "TaC", "host_structure": "rock-salt", "slip": "slip by 1/2[1 -1 0] on (1 1 0)", "series": ["The slip by 1/2[1 -1 0] on (1 1 0) in rock-salt crystals", "Slip in rock-salt TaC"], "definition": "It's the generalised stacking-fault energy: the excess over the perfect crystal, for each unit of area, as the crystal above a plane slips on that below. Its highest value is the unstable fault energy, and isn't a dislocation's Peierls barrier. On the straight path the atoms and the cell relax only along the normal. Its second half mirrors its first. No atom relaxes along the vector, and the plane keeps its smallest cell, so a lower route may exist.", "method": "r²SCAN, with plane waves and PAW, in a leaning periodic cell of 28 atoms with no vacuum, and one slip plane in its 22 Å. The learned potential PET-MAD mapped 121 shifts, up to 1.1 Å to either side of the straight path. It found no route over 4% lower, and r²SCAN's top fell by under 2% when it was shaken and freed sideways. The plane waves faded out smoothly about a cutoff of 390 eV, with Gaussian smearing of 0.2 eV, and energies are taken to zero width. It was relaxed on 10×8×1 k-points, and its energy is on 18×13×2 (generalised). The DFT code's search for lower electronic states ran on each final structure, and included magnetic ones. PBEsol, RPBE and LDA repeated the highest points as single points on r²SCAN's structures, at 390, 390 and 390 eV. The structures were scaled by 0.995 for PBEsol, 1.008 for RPBE and 0.989 for LDA, which brings the pure host to that functional's own volume. There is no spin–orbit coupling, and no vibration or temperature. Neighbours are listed out to 2.72 Å, or to 1.22 times the nearest one's distance if that is more.", "known_errors": "The energy of slip hasn't been checked against measurements. Cells half as long again moved six curves' tops by 0.3% on average. A search on a wider grid, with about four times the points, found no lower unbroken path for any of 20 curves drawn at random.", "geometry_r2SCAN": {"vector_in_the_printed_cells_ang": [3.155, 0.0, 0.0], "its_length_ang": 3.155, "gap_between_the_atomic_planes_ang": 1.578}, "straight_path": {"highest_energy_mJ_per_m2": {"r2SCAN": 1594, "PBEsol": 1799, "RPBE": 1478, "LDA": 1855}, "agreement": "The methods agree on the sign. They span 377, or 22% of their mean size.", "its_share_of_the_vector": 0.5, "steepest_slope_r2SCAN_GPa": 25.85, "curve_r2SCAN": {"share_of_the_vector": [0.083, 0.167, 0.25, 0.333, 0.417, 0.5], "energy_mJ_per_m2": [406, 1048, 1429, 1565, 1589, 1594], "restoring_stress_GPa": [25.42, 20.44, 9.14, 2.47, 0.14, 0.0], "expansion_along_the_normal_ang": [0.05, 0.18, 0.28, 0.35, 0.4, 0.41], "shortest_distance_across_the_plane_ang": ["Ta–C 2.12", "C–Ta 2.11", "Ta–C 2.12", "C–Ta 2.13", "Ta–C 2.13", "Ta–C 2.13"]}, "at_the_highest_point_r2SCAN": {"on_the_coarser_mesh_mJ_per_m2": 1605, "nearest_inequivalent_atoms": [{"element": "C", "height_ang": -2.56, "neighbours_ang": "2 Ta at 2.151, 2 Ta at 2.231, 2 Ta at 2.249", "bader_charge_e": -2.02}, {"element": "C", "height_ang": -1.07, "neighbours_ang": "1 Ta at 2.131, 2 Ta at 2.192, 2 Ta at 2.231", "bader_charge_e": -1.86}, {"element": "C", "height_ang": 1.04, "neighbours_ang": "1 Ta at 2.131, 2 Ta at 2.192, 2 Ta at 2.231", "bader_charge_e": -1.86}, {"element": "Ta", "height_ang": 1.07, "neighbours_ang": "1 C at 2.131, 2 C at 2.151, 2 C at 2.231", "bader_charge_e": 1.87}, {"element": "C", "height_ang": 2.53, "neighbours_ang": "2 Ta at 2.151, 2 Ta at 2.231, 2 Ta at 2.249", "bader_charge_e": -2.02}, {"element": "Ta", "height_ang": 2.56, "neighbours_ang": "2 C at 2.192, 2 C at 2.231, 2 C at 2.237", "bader_charge_e": 2.02}], "cell_ang": [[3.155, 0.0, 0.0], [0.0, 4.462, 0.0], [-1.578, 0.0, 22.493]], "atoms_ang": ["Ta 1.578 2.231 0.821", "C 1.578 0.000 0.822", "Ta 0.000 0.000 2.403", "C 0.000 2.231 2.402", "Ta 1.578 2.231 3.969", "C 1.578 0.000 3.973", "Ta 0.000 0.000 5.550", "C 0.000 2.231 5.555", "Ta 1.578 2.231 7.136", "C 1.578 0.000 7.122", "Ta 0.000 0.000 8.707", "C 0.000 2.231 8.739", "Ta 1.578 2.231 10.200", "C 1.578 0.000 10.229", "Ta 1.578 0.000 12.360", "C 1.578 2.231 12.332", "Ta 0.000 2.231 13.853", "C 0.000 0.000 13.822", "Ta 1.578 0.000 15.425", "C 1.578 2.231 15.439", "Ta 0.000 2.231 17.010", "C 0.000 0.000 17.006", "Ta 1.578 0.000 18.591", "C 1.578 2.231 18.588", "Ta 0.000 2.231 20.157", "C 0.000 0.000 20.159", "Ta 1.578 0.000 21.739", "C 1.578 2.231 21.739"]}}, "perfect_crystal_r2SCAN": {"space_group": "Fm-3m (225)", "unstrained_cell_to_which_the_indices_refer": {"a_ang": 4.462, "b_ang": 4.462, "c_ang": 4.462, "alpha": 90.0, "beta": 90.0, "gamma": 90.0}, "bulk_modulus_at_fixed_shape_and_sites_GPa": 336, "atoms": [{"element": "Ta", "neighbours_ang": "6 C at 2.231", "bader_charge_e": 2.01}, {"element": "C", "neighbours_ang": "6 Ta at 2.231", "bader_charge_e": -2.01}]}, "run_times": ["r²SCAN relaxation of the perfect crystal, in the DFT code (2 atoms): 20 s on 8 vCPUs (AMD EPYC).", "a search of paths of slip on the learned potential PET-MAD (16 atoms): 33 s on 16 vCPUs (Intel Xeon).", "r²SCAN single points of the perfect crystal, in the DFT code (28 atoms): 389 s on 8 vCPUs (Intel Xeon).", "r²SCAN relaxations and single points along a slip, in the DFT code, 7 runs (28 atoms): 161 to 842 s each on 16 vCPUs (AMD EPYC, Intel Xeon).", "PBEsol search for the perfect crystal's volume, in the DFT code (2 atoms): 11 s on 8 vCPUs (AMD EPYC 9755).", "PBEsol single points on r²SCAN's structures, in the DFT code (28 atoms): 344 s on 16 vCPUs (Intel Xeon Platinum 8375C).", "RPBE search for the perfect crystal's volume, in the DFT code (2 atoms): 12 s on 8 vCPUs (AMD EPYC 9755).", "RPBE single points on r²SCAN's structures, in the DFT code (28 atoms): 188 s on 16 vCPUs (Intel Xeon 6975P-C).", "LDA search for the perfect crystal's volume, in the DFT code (2 atoms): 14 s on 8 vCPUs (AMD EPYC 9755).", "LDA single points on r²SCAN's structures, in the DFT code (28 atoms): 267 s on 16 vCPUs (AMD EPYC 9755)."]}